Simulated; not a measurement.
{"series": "Adsorption of the hydrides of Si, P, S and Cl on AlN(10-10), with one NH₂ on each top Al and one H on each top N", "what_changes": "the element", "about": "These values are gathered from the members' own records, and the series may have further members that aren't given here. A pair of members is compared in the methods that have both. The methods disagree on it if two put it in opposite orders, each by more than any stated margin, and it's otherwise too close to tell if one is within that margin. Signs are counted likewise. A percentage is null where the mean size is within the margin. Agreement between methods doesn't show that they're right.", "quantities": [{"quantity": "adsorption energy, in eV", "methods_and_checks": ["Plane-wave PAW DFT, with one adsorbate in a periodic slab's cell. A learned potential proposed the poses, r²SCAN+rVV10 relaxed the best, and the other functionals took its lowest structure, which they relaxed again on metals and left as it was elsewhere, so another form may be lower in them. Each value is for the lowest structure found in which the adsorbate stays whole, counted from the clean slab and the free adsorbate, and is negative for binding. A member that reacted in every start, or in effect in its lowest structure, is missing. Reactions weren't searched for and no barrier was calculated, so a member with no remark on a lower product may be only metastable too. Members can also differ in their cell, as each one's coverage shows, and unlike surfaces in their slab's thickness and in how fully they're ended."], "members": [{"member": "SiH4", "note": "1.1 per nm²; no bond to the surface; its class is unchecked against measurements", "r²SCAN+rVV10": -0.26, "rev-vdW-DF2": -0.2, "RPBE-D3": -0.24, "HSE06-D3": -0.32, "ωB97M-V": -0.29}, {"member": "PH3", "note": "1.1 per nm²; no bond to the surface; its class is unchecked against measurements", "r²SCAN+rVV10": -0.25, "rev-vdW-DF2": -0.21, "RPBE-D3": -0.25, "HSE06-D3": -0.3, "ωB97M-V": -0.26}, {"member": "H2S", "note": "1.1 per nm²; hydrogen-bonded; the search also met a lower product of a reaction, at -0.65 eV in r²SCAN+rVV10; its class is unchecked against measurements", "r²SCAN+rVV10": -0.36, "rev-vdW-DF2": -0.32, "RPBE-D3": -0.37, "HSE06-D3": -0.4, "ωB97M-V": -0.3}, {"member": "HCl", "note": "1.1 per nm²; no bond to the surface; the search also met a lower product of a reaction, at -1.53 eV in r²SCAN+rVV10; its class is unchecked against measurements", "r²SCAN+rVV10": -0.18, "rev-vdW-DF2": -0.16, "RPBE-D3": -0.17, "HSE06-D3": -0.19, "ωB97M-V": -0.18}], "agreement": {"margin": 0.05, "all methods": {"on_each_member's_sign": {"agree": 4, "disagree": 0}, "on_each_pair's_order": {"agree": 1, "disagree": 0, "too_close_to_tell": 5}}, "rev-vdW-DF2 against r²SCAN+rVV10": {"on_each_member's_sign": {"agree": 4, "disagree": 0}, "on_each_pair's_order": {"agree": 3, "disagree": 0, "too_close_to_tell": 3}, "mean_difference": 0.04, "mean_absolute_difference_as_percent_of_the_mean_size": 15.2, "mean_absolute_difference_in_changes_between_members_as_percent_of_their_mean_size": 21.8}, "RPBE-D3 against r²SCAN+rVV10": {"on_each_member's_sign": {"agree": 4, "disagree": 0}, "on_each_pair's_order": {"agree": 5, "disagree": 0, "too_close_to_tell": 1}, "mean_difference": 0.005, "mean_absolute_difference_as_percent_of_the_mean_size": 3.8, "mean_absolute_difference_in_changes_between_members_as_percent_of_their_mean_size": 18.2}, "HSE06-D3 against r²SCAN+rVV10": {"on_each_member's_sign": {"agree": 4, "disagree": 0}, "on_each_pair's_order": {"agree": 5, "disagree": 0, "too_close_to_tell": 1}, "mean_difference": -0.04, "mean_absolute_difference_as_percent_of_the_mean_size": 15.2, "mean_absolute_difference_in_changes_between_members_as_percent_of_their_mean_size": 29.1}, "ωB97M-V against r²SCAN+rVV10": {"on_each_member's_sign": {"agree": 4, "disagree": 0}, "on_each_pair's_order": {"agree": 3, "disagree": 0, "too_close_to_tell": 3}, "mean_difference": 0.005, "mean_absolute_difference_as_percent_of_the_mean_size": 9.5, "mean_absolute_difference_in_changes_between_members_as_percent_of_their_mean_size": 50.9}}}]}